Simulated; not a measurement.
{"formula": "Fr2NaCmF6", "space_group": "Fm-3m", "property": "magnetic ordering temperature, exchange couplings and magnons", "method": {"name": "r²SCAN fit to collinear orders' energies, with a classical Monte Carlo", "program": "The DFT code and UppASD 6.0.2", "known_error": "Our tests had too few crystals with such spins to give its error."}, "notes": ["These values belong to the calculated collinear order, which may well not be the real one, and another order would have others.", "The couplings are from the energies of collinear orders, with the relaxed crystal held. 10 runs were made, in cells of up to 40 atoms. The k-meshes have 12 to 36 points.", "The remaining notes are on the crystal's structure and ground state.", "Nearly all the compounds of Cm and Fr from which the hull is built are copies of like elements' compounds, so a missing competing phase is likelier than usual.", "The gap of a halide in r²SCAN is typically 25 to 35% too narrow, by our tests.", "With spin–orbit coupling a gap in r²SCAN is usually too narrow, so it needn't be nearer the real one than the gap without.", "r²SCAN can choose the wrong magnetic order, or give one to a crystal that really has none."], "caution": "Some of these results are doubtful; see the notes after them.", "values": {"curie_temperature_K": null}, "structure": {"cell": {"a": 9.262}, "sites": [["Fr", "8c", 0.25, 0.25, 0.25], ["Na", "4a", 0, 0, 0], ["Cm", "4b", 0.5, 0.5, 0.5], ["F", "24e", 0.2539, 0, 0]], "relaxed_in": "r²SCAN", "starting_structure": "a guess, made by putting other elements into another crystal's structure, with its cell estimated from like compounds, by learned potentials and a fit to DFT's volumes"}, "ground_state": {"method": "r²SCAN", "program": "dft", "energy_above_hull_meV_per_atom": 0, "magnetic_order": "ferromagnetic", "kind_of_order_is_decided_in_this_method": false}, "notes_on_the_results": {"notes": ["Because of the f moments of Cm, none of the figures below is given as a value.", "They are fitted to E = −Σ J e·e over pairs of unit vectors, so a positive J favours parallel spins. There are 2 couplings, out to 9.3 Å, which take in those of longer bonds. The fit misses the energies by 0.00 meV per spin, where those energies span 0.00 meV per spin. The spins are Cm 7.0 μB, by the orders' net moments. Spin–orbit coupling is left out, and the functional describes the f moments of Cm badly, so what follows may be far from the truth.", "No coupling reaches 0.01 meV, so its spins are as good as free, and there are no values.", "The remaining notes are on the crystal's structure and ground state.", "The magnetic order is undecided, since the lowest states are too close to rank with confidence."]}, "run_times": {"this_property": ["r²SCAN single point, 4 runs (20 atoms, 36 k-points, spin-polarised): 41 to 74 s each on 4 vCPUs (Intel Xeon), summing to 3.8 min.", "r²SCAN single point, 6 runs (40 atoms, spin-polarised): from 28 s to 77 s (both of those: 12 k-points) on 16 vCPUs (Intel Xeon), summing to 5.4 min.", "Together these used 1.7 vCPU-hours."]}}